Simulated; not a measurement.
{"formula": "RaAl(BO3)F2", "space_group": "P6_3/m", "property": "effective masses", "method": {"name": "r²SCAN without spin–orbit coupling or phonons, as the bare bands' conductivity masses, averaged over each edge's carriers at 300 K", "program": "The DFT code and BoltzTraP2 26.3.1"}, "notes": ["A carrier's mass is the harmonic mean over directions.", "The distance to the next band is the least at one k-point, among the states within 0.1 eV of the edge.", "Spin–orbit coupling on its heavy atoms can change the masses markedly.", "The remaining notes are on the crystal's structure and ground state.", "Nearly all the compounds of Ra from which the hull is built are copies of like elements' compounds, so a missing competing phase is likelier than usual.", "The gap in r²SCAN is typically 20 to 30% too narrow, by our tests."], "caution": "Some of these results are doubtful; see the notes after them.", "structure": {"cell": {"a": 4.945, "c": 9.662}, "sites": [["Ra", "2b", 0, 0, 0], ["Al", "2c", "1/3", "2/3", 0.25], ["B", "2d", "2/3", "1/3", 0.25], ["O", "6h", 0.3908, 0.054, 0.25], ["F", "4f", "1/3", "2/3", 0.059]], "relaxed_in": "r²SCAN", "starting_structure": "a guess, made by putting other elements into another crystal's structure, with its cell estimated from like compounds, by learned potentials and a fit to DFT's volumes"}, "values": {"electron_mass_mₑ": 0.42, "electron_density_of_states_mass_mₑ": 0.41, "effective_density_of_conduction_states_at_300_K_per_cm3": 6.7e+18, "conduction_bottom_at": "Γ", "distance_to_the_next_conduction_band_eV": 1.72, "hole_mass_mₑ": 6.2, "hole_masses_by_direction_mₑ": {"in the ab plane": 4.5, "along c": 23}, "hole_density_of_states_mass_mₑ": 18, "effective_density_of_valence_states_at_300_K_per_cm3": 2e+21, "valence_top_at": "H", "distance_to_the_next_valence_band_eV": 0.0}, "ground_state": {"method": "r²SCAN", "program": "dft", "energy_above_hull_meV_per_atom": 0, "magnetic_order": "none"}, "notes_on_the_results": {"notes": ["Two bands meet at the valence top, to within 5 meV."], "on_the_method": {"known_error": "We have no test on bands as narrow as its holes', whose masses depend strongly on the functional, and whose real carriers often hop as small polarons, while in our tests the electrons' masses of 12 semiconductors were 8% off HSE06's."}}, "run_times": {"this_property": ["r²SCAN single point with band energies, 2 runs (16 atoms, 75 k-points): 19 s (bands at 27 k-points) and 23 s (bands at 42 k-points) on 4 vCPUs (Intel Xeon).", "r²SCAN single point with band energies, 3 runs (16 atoms, 75 k-points): from 16 s to 34 s (both of those: bands at 320 k-points) on 16 vCPUs (Intel Xeon), summing to 69 s.", "BoltzTraP2, band interpolation and Boltzmann transport (16 atoms, 7 bands, 201 irreducible k-points): 9 s on 4 vCPUs (AMD EPYC).", "Together these used 22 vCPU-minutes."]}}